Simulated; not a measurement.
{"material": "amorphous Si₅₄Ta₃₉Mg₇ oxide", "family": "silicate, aluminate and oxynitride glasses", "design": {"Al": 0, "Mg": 7, "Sr": 0, "La": 0, "Y": 0, "Sc": 0, "Ta": 39, "Ti": 0, "nitrogen": 0}, "nominal_atomic_percent": {"Si": 17.28, "Ta": 12.48, "Mg": 2.24, "O": 68.0}, "method": "One small cell of this glass, which a learned potential quenched from the melt. r²SCAN in the DFT code relaxed the atoms without spin, in a cell whose volume the potential had set, and HSE06 was run on the result. A gap lies between a cell's highest filled and lowest empty levels at Γ, so tail and defect states count. The formation energy is from the elements' crystals and O₂ and N₂ molecules, with no correction. The quench is many orders of magnitude faster than any real melt's, and the glass has no hydrogen or pores, so a deposited film may be denser or lighter. This composition may crystallise or unmix when it is really melted.", "check_against_measurements": "None of these values has been checked against measurements.", "atoms_in_the_cell": {"Mg": 2, "O": 55, "Si": 14, "Ta": 10}, "shows_crystalline_order": false, "formation_energy_ev_per_atom": -2.935, "r2scan_gap_ev": 4.018, "hse06_gap_ev": 5.135, "relaxation": {"converged": true, "steps": 23, "energy_change_ev": -0.294, "largest_force_left_ev_per_angstrom": 0.018}, "structure_from_the_learned_potential": {"cubic_cell_side_angstrom": 10.764, "positions_angstrom": {"Mg": [[0.216, 4.447, 10.174], [2.385, 5.809, 8.404]], "O": [[9.142, 4.929, 0.63], [9.295, 1.123, 1.595], [2.071, 2.916, 6.221], [9.626, 2.952, 9.889], [6.763, 5.901, 8.366], [8.903, 7.467, 0.336], [1.443, 2.368, 3.645], [1.564, 9.133, 9.716], [6.885, 1.335, 5.762], [1.747, 6.054, 6.538], [5.498, 1.528, 7.948], [6.829, 6.113, 1.383], [6.584, 5.15, 3.797], [8.708, 3.566, 3.018], [3.877, 10.537, 9.093], [1.148, 4.921, 3.362], [6.532, 9.441, 5.252], [4.997, 1.708, 10.507], [10.455, 7.608, 4.785], [10.439, 2.743, 7.4], [9.794, 9.644, 2.894], [3.732, 3.538, 4.183], [1.572, 3.987, 8.717], [1.942, 7.336, 3.813], [2.739, 3.697, 1.73], [5.824, 3.693, 6.392], [5.323, 7.139, 5.755], [5.357, 4.357, 10.454], [7.958, 8.716, 8.168], [9.087, 0.773, 8.49], [5.231, 3.071, 2.009], [1.692, 1.326, 8.279], [0.569, 6.409, 9.793], [7.297, 2.744, 0.506], [0.266, 3.341, 1.317], [4.389, 5.605, 7.851], [4.113, 9.235, 4.424], [8.951, 6.383, 2.852], [2.899, 9.846, 6.618], [3.37, 1.023, 4.908], [1.599, 10.033, 4.226], [5.88, 7.693, 3.281], [6.47, 10.441, 9.631], [8.836, 10.37, 5.93], [10.132, 4.911, 5.171], [9.661, 9.334, 9.774], [4.435, 5.559, 2.49], [7.81, 2.868, 7.799], [7.786, 5.647, 5.905], [3.485, 6.571, 9.983], [7.713, 0.259, 3.531], [7.769, 9.781, 1.125], [6.185, 7.701, 10.187], [0.422, 9.65, 7.446], [0.733, 8.199, 1.53]], "Si": [[1.29, 2.809, 7.656], [5.91, 6.168, 2.741], [1.321, 3.572, 2.522], [8.618, 10.557, 2.267], [5.45, 8.376, 4.701], [8.461, 6.227, 1.281], [3.007, 10.214, 5.038], [5.696, 2.967, 0.459], [7.475, 10.744, 5.099], [6.503, 2.34, 6.974], [4.053, 3.982, 2.64], [9.225, 2.39, 8.427], [5.224, 0.658, 9.293], [2.644, 2.465, 4.771]], "Ta": [[7.56, 8.96, 10.134], [6.024, 5.584, 6.688], [9.357, 9.887, 7.696], [9.031, 2.956, 1.218], [5.194, 6.058, 9.629], [0.92, 6.091, 4.916], [2.156, 10.282, 8.3], [0.571, 8.652, 3.451], [0.181, 8.058, 10.519], [8.521, 5.092, 4.205]]}}, "structure_relaxed_by_dft": {"cubic_cell_side_angstrom": 10.764, "positions_angstrom": {"Mg": [[0.21, 4.528, 10.165], [2.63, 5.599, 8.074]], "O": [[9.118, 4.958, 0.693], [9.242, 1.149, 1.607], [1.965, 2.965, 6.18], [9.648, 2.986, 9.876], [6.749, 6.147, 8.0], [8.849, 7.509, 0.452], [1.463, 2.371, 3.602], [1.515, 9.215, 9.861], [6.997, 1.222, 5.886], [1.97, 6.022, 6.302], [5.47, 1.462, 7.968], [6.824, 6.074, 1.548], [6.563, 5.402, 4.09], [8.657, 3.506, 2.998], [3.757, 10.684, 9.21], [1.357, 4.947, 3.237], [6.53, 9.393, 5.266], [5.013, 1.798, 10.53], [10.528, 7.628, 4.786], [10.325, 2.814, 7.351], [9.78, 9.722, 2.933], [3.739, 3.486, 4.175], [1.514, 4.029, 8.634], [2.002, 7.472, 3.724], [2.852, 3.582, 1.688], [5.807, 3.516, 6.241], [5.273, 7.11, 5.718], [5.428, 4.433, 10.394], [7.89, 8.782, 8.226], [9.071, 0.806, 8.468], [5.358, 3.174, 2.009], [1.522, 1.345, 8.253], [0.427, 6.472, 9.912], [7.339, 2.794, 0.462], [0.311, 3.369, 1.283], [4.558, 5.204, 7.681], [4.062, 9.277, 4.546], [8.932, 6.343, 2.954], [2.845, 9.844, 6.752], [3.336, 1.039, 5.038], [1.542, 10.084, 4.391], [5.753, 7.791, 3.251], [6.354, 10.403, 9.722], [8.882, 10.232, 5.908], [10.281, 4.973, 5.002], [9.58, 9.364, 9.829], [4.431, 5.546, 2.61], [7.698, 2.869, 7.926], [7.947, 5.07, 6.031], [3.606, 6.64, 9.489], [7.677, 0.269, 3.564], [7.725, 9.806, 1.167], [6.256, 7.587, 10.16], [0.376, 9.564, 7.572], [0.645, 8.181, 1.614]], "Si": [[1.176, 2.837, 7.603], [5.876, 6.229, 2.861], [1.414, 3.546, 2.452], [8.577, 10.582, 2.291], [5.392, 8.386, 4.725], [8.44, 6.244, 1.383], [2.957, 10.237, 5.179], [5.749, 3.06, 0.438], [7.509, 10.664, 5.127], [6.479, 2.274, 6.995], [4.104, 3.958, 2.652], [9.165, 2.432, 8.427], [5.178, 0.69, 9.36], [2.612, 2.458, 4.774]], "Ta": [[7.523, 8.953, 10.176], [6.069, 5.454, 6.394], [9.328, 9.896, 7.728], [9.067, 2.973, 1.166], [5.3, 6.023, 9.354], [1.085, 6.132, 4.745], [2.072, 10.322, 8.404], [0.558, 8.734, 3.507], [0.116, 8.12, 10.607], [8.599, 4.954, 4.247]]}}, "run_times": ["a learned potential's quench at 7 K/ps in LAMMPS, 4 melts to a run, 4 runs (400 atoms): 3,526 to 3,594 s each on 4 vCPUs (AMD EPYC).", "a learned potential's quench of 6 small cells in LAMMPS (81 atoms): 170 s on 4 vCPUs (AMD EPYC).", "r²SCAN relaxation, 6 runs (79 to 81 atoms): 46 to 164 s each on 16 vCPUs (AMD EPYC, Intel Xeon).", "r²SCAN single point, 6 runs (79 to 81 atoms): 7 to 13 s each on 16 vCPUs (AMD EPYC).", "HSE06 single point, 6 runs (79 to 81 atoms): 20 to 25 s each on 16 vCPUs (AMD EPYC)."]}